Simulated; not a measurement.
{"formula": "La2In3Si", "space_group": "Pmm2", "property": "orbital make-up of the electronic states", "method": {"name": "r²SCAN, with Löwdin's projections of the states", "program": "our DFT code", "known_error": "In our tests on 61 crystals, our DFT code and VASP agreed within 0.05 eV on a centre and 1 point on a share nine times in ten, but another choice of orbitals often changes a share by 10 to 60% of itself, and typically moves a centre by 0.1 eV, or by 0.3 for an early metal's d and 0.7 for a metal's p."}, "notes": ["Our DFT code projects the states on free atoms' orbitals, made orthogonal by Löwdin's method, and our own script averages over energy, so counts and shares are approximate.", "A shell's centre is the mean energy of the middle 80% of its filled states, over all its element's atoms, and its marks are the means around their 10% and 90% points. Its count includes its share of the bonds, so a formally empty shell has one too.", "Energies are from the Fermi level, and states are counted down to −12 eV, or −17 for La 5d, In 5s, In 5p and Si 3p. A shell may have gaps between its marks, so its centre is a mean and needn't be a level. Weight in a distant band can pull a mark far out, and the centre too.", "Densities of states are of both spins, and are converged to about 5%, except beside narrow peaks and in dips. Those at the Fermi level are averaged over about 0.1 eV, so beside a steep edge they take in its tail.", "The rest of the states lies in shells that aren't named, such as most elements' outer s, or in no orbital, as between the atoms. Most metals' empty p shells aren't projected on, so their neighbours' counts and shares take in part of that weight.", "The d shell of La is wide enough to take in part of the neighbours' states, so its weight in the filled states and at the Fermi level can be too high.", "The f shell of La is empty in the free atom, so its count is mixed in from other states, and its weight in the filled states and at the Fermi level depends much on the projection.", "These states are calculated without spin–orbit coupling, which would split In 5p."], "structure": {"cell": {"a": 4.626, "b": 4.457, "c": 8.008}, "sites": [["La", "1a", 0, 0, 0], ["La", "1c", 0.5, 0, 0.4714], ["In", "1b", 0, 0.5, 0.3135], ["In", "1b", 0, 0.5, 0.6561], ["In", "1d", 0.5, 0.5, 0.8329], ["Si", "1d", 0.5, 0.5, 0.1561]], "relaxed_in": "r²SCAN", "starting_structure": "a guess, made by putting other elements into a known structure and scaling its cell"}, "values": {"filled_shells": {"La 5d": {"electrons_per_atom": 2.1, "centre_eV": -1.8, "lower_mark_eV": -6.4, "upper_mark_eV": -0.3}, "La 4f": {"electrons_per_atom": 0.1, "centre_eV": -1.52, "lower_mark_eV": -4.6, "upper_mark_eV": -0.2}, "In 5s": {"electrons_per_atom": 1.0, "centre_eV": -6.41, "lower_mark_eV": -8.8, "upper_mark_eV": -3.4}, "In 5p": {"electrons_per_atom": 2.2, "centre_eV": -2.59, "lower_mark_eV": -6.9, "upper_mark_eV": -0.7}, "Si 3p": {"electrons_per_atom": 2.9, "centre_eV": -2.85, "lower_mark_eV": -6.1, "upper_mark_eV": -1.2}}, "states_at_the_fermi_level_per_eV_per_atom": 0.42, "mean_states_per_eV_per_atom_in_ranges_from_the_fermi_level": {"−1.5 to 0 eV": 0.6, "−0.3 to 0 eV": 0.39, "0 to 0.3 eV": 0.49, "0 to 1.5 eV": 0.67}, "shares_at_the_fermi_level_percent": {"La 5d": 59, "In 5p": 21, "La 4f": 6, "Si 3p": 5, "In 5s": 3, "the rest": 5}, "states_at_the_fermi_level_per_eV_per_atom_of_its_element": {"La 5d": 0.75, "La 4f": 0.079, "In 5s": 0.027, "In 5p": 0.18, "Si 3p": 0.12}}, "ground_state": {"method": "r²SCAN", "program": "our DFT code", "energy_above_hull_meV_per_atom": 63, "magnetic_order": "none"}, "notes_on_the_results": {"notes": ["Within 1.5 eV of the Fermi level the density of states, per eV and atom and averaged over about 0.1 eV, is highest (1.56) at the upper end of that range. Within 1.5 eV of the Fermi level it is lowest (0.17) at +0.45 eV."]}, "run_times": {"this_property": ["Our DFT code, r²SCAN single point with density of states (6 atoms, 320 k-points, 1,680-point k-mesh for the density of states): 33 s on 16 vCPUs (AMD EPYC)."]}}